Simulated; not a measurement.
{"formula": "FrLaHgTe3", "space_group": "Cmcm", "property": "relaxed structure and formation energy", "method": {"name": "r²SCAN+rVV10", "program": "dft", "known_error": "On compounds with a large volume per atom in our tests, it missed measured formation enthalpies by 0.06 eV per atom and volumes by 1.7% on average."}, "notes": ["A learned potential took the relaxation's first steps, and DFT finished it. No distortion of lower symmetry was looked for, except any that an order of spins or orbitals brings, so the crystal may be unstable against one.", "The values with spin–orbit coupling rest on a further run, with no atom moved. All the others leave it out.", "The hull is built from a list of measured and predicted phases of these elements, in the same method. Most of those were relaxed by a learned potential and then loosely by DFT, which in a few left the potential's cell as it was.", "A label such as Te1 counts that element's sites, in the structure's order.", "Our list of phases has no other structure of this formula, so none was compared.", "Nearly all the compounds of Fr from which the hull is built are copies of like elements' compounds, so a missing competing phase is likelier than usual.", "Francium has no stable isotope, so this crystal is radioactive.", "The gap in r²SCAN+rVV10 is typically 20 to 30% too narrow, by our tests.", "With spin–orbit coupling a gap in r²SCAN+rVV10 is usually too narrow, so it needn't be nearer the real one than the gap without."], "structure": {"cell": {"a": 4.647, "b": 16.969, "c": 12.119}, "sites": [["Fr", "4c", 0, 0.2532, 0.25], ["Hg", "4c", 0, 0.543, 0.25], ["La", "4a", 0, 0, 0], ["Te", "4c", 0, 0.9364, 0.25], ["Te", "8f", 0, 0.3719, 0.5515]], "relaxed_in": "r²SCAN+rVV10", "before_relaxation": {"source": "a guess, made by putting other elements into a structure that a learned potential had relaxed, and scaling its cell", "space_group": "Cmcm", "cell": {"a": 4.774, "b": 17.203, "c": 12.398}, "sites": [["Fr", "4c", 0, 0.2505, 0.25], ["Hg", "4c", 0, 0.5374, 0.25], ["La", "4a", 0, 0, 0], ["Te", "4c", 0, 0.9327, 0.25], ["Te", "8f", 0, 0.3735, 0.5595]]}}, "values": {"formation_energy_eV_per_atom": -1.244, "energy_above_hull_meV_per_atom": 0, "band_gap_eV": 1.41, "gap_is_direct": true, "least_direct_gap_eV": 1.41, "density_g_per_cm3": 6.57, "volume_Å3_per_atom": 39.82, "magnetic_order": "none", "formation_energy_with_spin_orbit_eV_per_atom": -1.25, "band_gap_with_spin_orbit_eV": 1.19, "least_direct_gap_with_spin_orbit_eV": 1.19, "dimensions_of_bonding": 3, "is_polar": false, "nearest_neighbours_Å": {"Hg–Te": 2.81, "La–Te": 3.22, "Fr–Te": 3.88}, "neighbours": {"Fr": "8 Te (2 at 3.88, 4 at 3.96 and 2 at 4.17 Å)", "Hg": "4 Te (2 at 2.81 and 2 at 2.94 Å) [HgTe₄ tetrahedron, angles 104 to 118°]", "La": "6 Te (2 at 3.22 and 4 at 3.24 Å) [LaTe₆ octahedron]", "Te1": "2 Hg at 2.94 Å, 2 La at 3.22 Å and 2 Fr at 3.88 Å", "Te2": "1 Hg at 2.81 Å, 2 La at 3.24 Å and 3 Fr (2 at 3.96 and 1 at 4.17 Å)"}, "shortest_distances_of_other_pairs_Å": {"Hg–La": 3.89}, "lowest_mixture_of_other_formulas": [{"formula": "Fr2Hg3Te4", "space_group": "Ibam", "share_of_atoms": 0.409, "formation_energy_eV_per_atom": -0.606, "structure_is_by_analogy": true}, {"formula": "FrLaTe2", "space_group": "R-3m", "share_of_atoms": 0.303, "formation_energy_eV_per_atom": -1.719, "structure_is_by_analogy": true}, {"formula": "La6Te11", "space_group": "C222", "share_of_atoms": 0.258, "formation_energy_eV_per_atom": -1.717, "structure_is_from": "our own calculations"}, {"formula": "Hg", "share_of_atoms": 0.03}], "energy_above_that_mixture_meV_per_atom": -33}, "notes_on_the_results": {"notes": ["Through its 4 Te, Hg shares edges with 4 La, and corners with 2 Hg (Hg–Te–Hg 104°). Through its 6 Te, La shares edges with 4 Hg and 2 La, and corners with 2 La (La–Te–La 141°). That count leaves out Fr.", "The formation energy is relative to bcc Fr (a calculated form, as the solid has never been made), double hcp La, solid Hg and trigonal Te.", "No moments survive from a start with parallel spins.", "The band gap is direct, at Γ."]}, "run_times": {"relaxation_and_ground_state": ["The learned potential PET-MAD, first guess at the structure, which DFT may not use (12 atoms): 10 s on 4 vCPUs (AMD EPYC).", "r²SCAN+rVV10 single point, 2 runs (12 atoms): 66 s (20 k-points) and 2.0 min (24 k-points, spin-polarised) on 4 vCPUs (Intel Xeon).", "r²SCAN+rVV10 relaxation, 2 runs (12 atoms): 47 s (96 k-points, 2 steps) and 93 s (24 k-points, 9 steps) on 16 vCPUs (Intel Xeon).", "r²SCAN+rVV10 single point with band energies (12 atoms, 24 k-points, bands at 48 k-points): 43 s on 16 vCPUs (Intel Xeon).", "r²SCAN+rVV10 single point with band energies (12 atoms, 24 k-points, bands at 4 k-points): 76 s on 4 vCPUs (Intel Xeon).", "r²SCAN+rVV10+SOC single point with band energies, 2 runs (12 atoms, 20 k-points): 2.1 min (bands at 7 k-points) and 14 min (with a search for the band edges over many further k-points) on 16 vCPUs (Intel Xeon).", "Together these used 5.4 vCPU-hours."]}}